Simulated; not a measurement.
{"series": "Cu clusters on Ru(0001), with a quarter layer of O in hcp hollows (2×2)", "what_changes": "the number of atoms", "about": "These values are gathered from the members' own records, and the series may have further members that aren't given here. A pair of members is compared in the methods that have both. The methods disagree on it if two put it in opposite orders, each by more than any stated margin, and it's otherwise too close to tell if one is within that margin. Signs are counted likewise. A percentage is null where the mean size is within the margin. Agreement between methods doesn't show that they're right.", "quantities": [{"quantity": "binding of the last atom, against a lone adatom, in eV", "methods_and_checks": ["Slab DFT in our DFT code, on the lowest flat and heaped clusters that a search with learned potentials and DFT found. Each semilocal method relaxed those, and any hybrid's or VASP's values are single points. A positive binding is a gain. One that breaks or much stretches a bond of the slab counts as reacted, and is used only where no other was found, or where most clusters react. A cluster is heaped if an atom sits on top of others, or stands over 1.2 Å above one and clearly further from the slab, so an upright one counts. Any other is called flat, and can be tilted, puckered or even three-dimensional. Either may be a saddle. This method missed our own marks against measurements. In r²SCAN+rVV10, dimers' binding on metals had a median error of 47% (0.09 eV; always guessing the measured median gives 34%), too strong in 6 of 14, with the right sign in 10 of 11 changes over 0.1 eV. Lone atoms' binding, nearly all on metals, had a median error of 26% (0.53 eV; always guessing the measured median gives 15%), too strong in 21 of 26, with the right sign in 48 of 62 changes over 0.1 eV. Whether the flat cluster of six is the lower gave the observed wetting in 50 of 59 pairs, and wrongly said 'wets' in 9 and 'does not wet' in 0, while guessing that metals alone are wetted gets 50. No nitride, silica or passivated face was among these. The search can miss a form's lowest cluster, and the slab, its mesh or a sheet's cell can be too small. A search of twice the effort from another seed, on 25 random pairs whose surface mostly stays intact, ended over 0.1 eV lower for 8 of 129 structures and as much higher for 1 (by at most 1.2 eV, or 11% of that one's binding against free atoms). It found 6 forms that the first hadn't, and missed 3. With a denser mesh (and a metal one layer thicker) or a wider sheet, the binding per atom of 12 clusters of four against free atoms moved by at most 0.09 eV (2%). Heaped less flat moved by at most 0.11 eV (10% of its mean size), but for one case whose new search missed the lowest heap, by 2.0 eV."], "members": [{"member": "2 atoms", "note": "Its own record lists doubts.", "r²SCAN+rVV10": 0.37, "RPBE": 0.12, "PBEsol": 0.27}, {"member": "3 atoms", "note": "Its own record lists doubts.", "r²SCAN+rVV10": 0.76, "RPBE": 0.36, "PBEsol": 0.6}, {"member": "4 atoms", "note": "Its own record lists doubts.", "r²SCAN+rVV10": 0.45, "RPBE": 0.3, "PBEsol": 0.46}, {"member": "5 atoms", "note": "Its own record lists doubts.", "r²SCAN+rVV10": 0.44, "RPBE": 0.29, "PBEsol": 0.44}, {"member": "6 atoms", "note": "Its own record lists doubts.", "r²SCAN+rVV10": 0.66}], "agreement": {"margin": 0.05, "all methods": {"on_each_member's_sign": {"agree": 4, "disagree": 0}, "on_each_pair's_order": {"agree": 5, "disagree": 0, "too_close_to_tell": 1}}, "RPBE against r²SCAN+rVV10": {"on_each_member's_sign": {"agree": 4, "disagree": 0}, "on_each_pair's_order": {"agree": 5, "disagree": 0, "too_close_to_tell": 1}, "mean_difference": -0.238, "mean_absolute_difference_as_percent_of_the_mean_size": 47.0, "mean_absolute_difference_in_changes_between_members_as_percent_of_their_mean_size": 72.0}, "PBEsol against r²SCAN+rVV10": {"on_each_member's_sign": {"agree": 4, "disagree": 0}, "on_each_pair's_order": {"agree": 5, "disagree": 0, "too_close_to_tell": 1}, "mean_difference": -0.0625, "mean_absolute_difference_as_percent_of_the_mean_size": 13.4, "mean_absolute_difference_in_changes_between_members_as_percent_of_their_mean_size": 51.7}}}, {"quantity": "energy per atom over the bulk metal, in eV", "methods_and_checks": ["Slab DFT in our DFT code, on the lowest flat and heaped clusters that a search with learned potentials and DFT found. Each semilocal method relaxed those, and any hybrid's or VASP's values are single points. A positive binding is a gain. One that breaks or much stretches a bond of the slab counts as reacted, and is used only where no other was found, or where most clusters react. A cluster is heaped if an atom sits on top of others, or stands over 1.2 Å above one and clearly further from the slab, so an upright one counts. Any other is called flat, and can be tilted, puckered or even three-dimensional. Either may be a saddle. This method missed our own marks against measurements. In r²SCAN+rVV10, dimers' binding on metals had a median error of 47% (0.09 eV; always guessing the measured median gives 34%), too strong in 6 of 14, with the right sign in 10 of 11 changes over 0.1 eV. Lone atoms' binding, nearly all on metals, had a median error of 26% (0.53 eV; always guessing the measured median gives 15%), too strong in 21 of 26, with the right sign in 48 of 62 changes over 0.1 eV. Whether the flat cluster of six is the lower gave the observed wetting in 50 of 59 pairs, and wrongly said 'wets' in 9 and 'does not wet' in 0, while guessing that metals alone are wetted gets 50. No nitride, silica or passivated face was among these. The search can miss a form's lowest cluster, and the slab, its mesh or a sheet's cell can be too small. A search of twice the effort from another seed, on 25 random pairs whose surface mostly stays intact, ended over 0.1 eV lower for 8 of 129 structures and as much higher for 1 (by at most 1.2 eV, or 11% of that one's binding against free atoms). It found 6 forms that the first hadn't, and missed 3. With a denser mesh (and a metal one layer thicker) or a wider sheet, the binding per atom of 12 clusters of four against free atoms moved by at most 0.09 eV (2%). Heaped less flat moved by at most 0.11 eV (10% of its mean size), but for one case whose new search missed the lowest heap, by 2.0 eV."], "members": [{"member": "2 atoms", "note": "Its own record lists doubts.", "r²SCAN+rVV10": 0.79, "RPBE": 0.67, "PBEsol": 0.79}, {"member": "3 atoms", "note": "Its own record lists doubts.", "r²SCAN+rVV10": 0.6, "RPBE": 0.57, "PBEsol": 0.63}, {"member": "4 atoms", "note": "Its own record lists doubts.", "r²SCAN+rVV10": 0.58, "RPBE": 0.53, "PBEsol": 0.59}, {"member": "5 atoms", "note": "Its own record lists doubts.", "r²SCAN+rVV10": 0.57, "RPBE": 0.51, "PBEsol": 0.56}, {"member": "6 atoms", "note": "Its own record lists doubts.", "r²SCAN+rVV10": 0.53}], "agreement": {"margin": 0.04, "all methods": {"on_each_member's_sign": {"agree": 4, "disagree": 0}, "on_each_pair's_order": {"agree": 3, "disagree": 0, "too_close_to_tell": 3}}, "RPBE against r²SCAN+rVV10": {"on_each_member's_sign": {"agree": 4, "disagree": 0}, "on_each_pair's_order": {"agree": 3, "disagree": 0, "too_close_to_tell": 3}, "mean_difference": -0.065, "mean_absolute_difference_as_percent_of_the_mean_size": 10.2, "mean_absolute_difference_in_changes_between_members_as_percent_of_their_mean_size": 41.2}, "PBEsol against r²SCAN+rVV10": {"on_each_member's_sign": {"agree": 4, "disagree": 0}, "on_each_pair's_order": {"agree": 3, "disagree": 0, "too_close_to_tell": 3}, "mean_difference": 0.0075, "mean_absolute_difference_as_percent_of_the_mean_size": 2.0, "mean_absolute_difference_in_changes_between_members_as_percent_of_their_mean_size": 19.1}}}, {"quantity": "heaped less flat, for the whole cluster (positive if flat is lower), in eV", "methods_and_checks": ["Slab DFT in our DFT code, on the lowest flat and heaped clusters that a search with learned potentials and DFT found. Each semilocal method relaxed those, and any hybrid's or VASP's values are single points. A positive binding is a gain. One that breaks or much stretches a bond of the slab counts as reacted, and is used only where no other was found, or where most clusters react. A cluster is heaped if an atom sits on top of others, or stands over 1.2 Å above one and clearly further from the slab, so an upright one counts. Any other is called flat, and can be tilted, puckered or even three-dimensional. Either may be a saddle. This method missed our own marks against measurements. In r²SCAN+rVV10, dimers' binding on metals had a median error of 47% (0.09 eV; always guessing the measured median gives 34%), too strong in 6 of 14, with the right sign in 10 of 11 changes over 0.1 eV. Lone atoms' binding, nearly all on metals, had a median error of 26% (0.53 eV; always guessing the measured median gives 15%), too strong in 21 of 26, with the right sign in 48 of 62 changes over 0.1 eV. Whether the flat cluster of six is the lower gave the observed wetting in 50 of 59 pairs, and wrongly said 'wets' in 9 and 'does not wet' in 0, while guessing that metals alone are wetted gets 50. No nitride, silica or passivated face was among these. The search can miss a form's lowest cluster, and the slab, its mesh or a sheet's cell can be too small. A search of twice the effort from another seed, on 25 random pairs whose surface mostly stays intact, ended over 0.1 eV lower for 8 of 129 structures and as much higher for 1 (by at most 1.2 eV, or 11% of that one's binding against free atoms). It found 6 forms that the first hadn't, and missed 3. With a denser mesh (and a metal one layer thicker) or a wider sheet, the binding per atom of 12 clusters of four against free atoms moved by at most 0.09 eV (2%). Heaped less flat moved by at most 0.11 eV (10% of its mean size), but for one case whose new search missed the lowest heap, by 2.0 eV."], "members": [{"member": "3 atoms", "note": "Its own record lists doubts.", "r²SCAN+rVV10": 1.37, "RPBE": 0.64, "PBEsol": 1.23}, {"member": "4 atoms", "note": "Its own record lists doubts.", "r²SCAN+rVV10": 0.72, "RPBE": 0.12, "PBEsol": 0.55}, {"member": "5 atoms", "note": "Its own record lists doubts.", "r²SCAN+rVV10": 0.61, "RPBE": 0.29, "PBEsol": 0.61}, {"member": "6 atoms", "note": "Its own record lists doubts.", "r²SCAN+rVV10": 0.8}], "agreement": {"margin": 0.05, "all methods": {"on_each_member's_sign": {"agree": 3, "disagree": 0}, "on_each_pair's_order": {"agree": 2, "disagree": 1}}, "RPBE against r²SCAN+rVV10": {"on_each_member's_sign": {"agree": 3, "disagree": 0}, "on_each_pair's_order": {"agree": 2, "disagree": 1}, "mean_difference": -0.55, "mean_absolute_difference_as_percent_of_the_mean_size": 61.1, "mean_absolute_difference_in_changes_between_members_as_percent_of_their_mean_size": 53.9}, "PBEsol against r²SCAN+rVV10": {"on_each_member's_sign": {"agree": 3, "disagree": 0}, "on_each_pair's_order": {"agree": 2, "disagree": 1}, "mean_difference": -0.103, "mean_absolute_difference_as_percent_of_the_mean_size": 11.5, "mean_absolute_difference_in_changes_between_members_as_percent_of_their_mean_size": 22.4}}}]}